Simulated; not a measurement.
{"material": "Fm-3m SrS(100) on Fdd2 Sr₃P₄(010)", "family": "junctions of semiconductors and insulators", "design": {"substrate": "Sr3P4", "film": "SrS", "fit": 1}, "method": "One abrupt interface between two stoichiometric slabs in vacuum, at 0 K, with the film strained to the substrate. Indices are on the axes of each space group's standard setting. Each crystal was relaxed beforehand in r²SCAN+rVV10 in VASP. The learned potential PET-MAD ranked its faces and endings, and with D3 chose the arrangement, and but for magnetic metals and some other magnets set the film's thinning and inner displacements and each slab's far face, which DFT holds as they are. r²SCAN+rVV10 in our DFT code (PAW, 480 eV, dipole correction) relaxed up to 6 Å on each side of the interface, and the same atoms of each slab alone, for up to three pairs of endings. The values are those of the pair with the highest work of separation less the cost of its two cuts, which is the potential's less what the bare slabs gain in DFT. Band edges are those of the unstrained bulk crystals in HSE06, plus any spin–orbit shift from r²SCAN in VASP, lined up by the atoms' potentials in each slab's middle, and followed to the interface along any field there.", "check_against_measurements": {"summary": "The valence offsets were compared with published measurements on 103 pairs, whatever face was measured, and the conduction offsets on 40, many of them derived from measured gaps. They were 0.91 and 0.93 eV off (root mean square). Half of the valence offsets were within 0.38 eV, but 19 missed by over 1 eV, and the worst by 3.9 eV. Sorted afterwards, those with a face that is said to be made neutral by a partly filled plane, or with a warning of a field, did no better than predicting no change, and those with a gap of over 6 eV were about 1.2 eV off. The work and the dipole are unchecked. About a fifth of the library was added after this comparison: most of its magnets, ordered alloys and semimetals, every crystal of over 24 atoms, and those with Pr, Nd or a noble gas.", "properties": {"valence offset": {"bar": "missed, with a mean error in a change of 0.92 eV, against a bar of 0.35 and 1.76 for predicting no change", "least_change_taken_as_resolved": "0.95 eV"}, "conduction offset": {"bar": "missed, with a mean error in a change of 0.70 eV, against a bar of 0.35 and 1.42 for predicting no change", "least_change_taken_as_resolved": "0.95 eV"}}}, "known_limit": "Our DFT code often warns that a k-mesh, which is shifted off Γ, lacks the crystal's symmetry. For 107 bulk crystals with that warning, the HSE06 gaps were within 0.1 eV of VASP's. Its effect on the slabs is untested.", "warnings": ["Nothing tests how far the two crystals would react in time, or whether this interface could be grown. Other faces, endings or oxygen contents can give very different values."], "substrate": {"formula": "Sr3P4", "space_group": "Fdd2", "lattice_lengths_A": [14.271, 17.356, 5.837], "face": "(010)", "cells_in_the_ending": 1, "outer_planes_before_relaxing": "SrP, SrP₂ at 1.4 Å, SrP at 2.8 Å", "on_the_relaxed_bare_face": "each element's outermost atom lies at a depth of 0.0 Å for Sr and 0.0 Å for P", "hse06_gap_eV": 1.5, "r2scan_rvv10_gap_without_spin_orbit_coupling_eV": 1.08, "spin_orbit_coupling_included": true, "bare_ionisation_energy_eV": 3.78, "bare_electron_affinity_eV": 2.28}, "film": {"formula": "SrS", "space_group": "Fm-3m", "lattice_lengths_A": [6.025, 6.025, 6.025], "face": "(100)", "cells_in_the_ending": 1, "outer_planes_before_relaxing": "SrS, SrS at 3.0 Å", "on_the_relaxed_bare_face": "each element's outermost atom lies at a depth of 0.0 Å for S and 0.0 Å for Sr", "note": "The lattice lengths are the unstrained crystal's, and the bare levels the strained film's.", "hse06_gap_eV": 3.42, "r2scan_rvv10_gap_without_spin_orbit_coupling_eV": 2.86, "spin_orbit_coupling_included": true, "bare_ionisation_energy_eV": 5.08, "bare_electron_affinity_eV": 1.66}, "fit": "7 cells of SrS(100) on 3 of Sr₃P₄(010), with [001] along [001], in 125.0 Å² and 210 atoms; the film is strained by +1.5% and −3.1% in the plane and +0.5% along its normal", "values": {"valence_offset_eV": -1.34, "conduction_offset_eV": 0.57, "work_of_separation_J_per_m2": 0.48, "shortest_distance_across_A": 3.01, "interface_dipole_eV": -0.05, "alignment": "straddling (type I), with the lower conduction edge in Sr₃P₄ and the higher valence edge in Sr₃P₄"}, "standard_errors": {}, "definitions": {"valence_offset_eV": "The film's valence edge less the substrate's.", "conduction_offset_eV": "The film's conduction edge less the substrate's.", "work_of_separation_J_per_m2": "The energy to part the interface into two relaxed slabs, with the film still strained.", "shortest_distance_across_A": "The shortest distance between an atom of the substrate and one of the film.", "interface_dipole_eV": "How far joining raises the film's levels against the substrate's, from where a common vacuum level puts them."}, "search": ["the learned potential PET-MAD, with D3's dispersion, relaxed 32 placings, and has a work of separation of 0.49 J/m² for this one", "Sr₃P₄ ends, before relaxing and in one cell of its face, in SrP, SrP₂ at 1.4 Å, SrP at 2.8 Å", "SrS ends, before relaxing and in one cell of its face, in SrS, SrS at 3.0 Å"], "other_endings": [], "bonding": "shortest distance across 3.01 Å (S–Sr, the film's atom first); contacts within 1.17 times their covalent radii and 0.7 Å of both atoms' shortest: S–Sr 3.2 per nm² at 3.01–3.26 Å, Sr–P 2.4 per nm² at 3.11–3.32 Å, Sr–Sr 3.2 per nm² at 3.50–3.66 Å", "structure": {"cell_A": [[5.837, 0.0, 0.0], [-2.919, 21.407, 0.0], [0.0, 0.0, 56.0]], "symbols": "Sr P P Sr P P Sr Sr P P Sr P P Sr Sr P P Sr P P Sr Sr P P Sr P P Sr Sr P P Sr P P Sr Sr P P Sr P P Sr Sr P P Sr P P Sr Sr P P Sr P P Sr Sr P P Sr P P Sr Sr P P Sr P P Sr Sr P P Sr P P Sr Sr P P Sr P P Sr Sr P P Sr P P Sr Sr P P Sr P P Sr Sr P P Sr P P Sr Sr P P Sr P P Sr Sr P P Sr P P Sr Sr P P Sr P P Sr Sr S Sr S Sr S Sr S Sr S Sr S Sr S Sr S Sr S Sr S Sr S Sr S Sr S Sr S Sr S Sr S Sr S Sr S Sr S Sr S Sr S Sr S Sr S Sr S Sr S Sr S Sr S Sr S Sr S Sr S Sr S Sr S Sr S Sr S Sr S Sr S Sr S Sr S Sr S Sr S Sr S Sr S", "substrate_atoms": 126, "positions_from_the_learned_potential_A": [[5.72, 0.2, 6.92], [2.81, 1.28, 6.9], [1.48, 2.48, 8.21], [4.35, 3.48, 8.4], [1.49, 4.75, 8.11], [2.85, 5.84, 9.55], [-0.03, 7.07, 9.66], [1.48, 3.55, 11.14], [4.33, 2.25, 11.25], [2.91, 1.15, 12.56], [5.82, 0.0, 12.58], [-0.01, 5.98, 12.6], [1.4, 4.88, 13.92], [4.39, 3.6, 14.0], [2.93, 0.03, 15.5], [-0.06, 1.31, 15.58], [4.37, 2.42, 16.9], [1.44, 3.57, 16.92], [4.37, 4.72, 16.94], [-0.06, 5.83, 18.26], [2.93, 7.1, 18.34], [4.39, 3.54, 19.84], [1.4, 2.26, 19.92], [-0.01, 1.15, 21.24], [2.9, 0.0, 21.26], [2.91, 5.98, 21.28], [4.32, 4.88, 22.59], [1.47, 3.6, 22.68], [0.01, 0.03, 24.18], [2.86, 1.31, 24.26], [1.45, 2.42, 25.58], [4.36, 3.57, 25.6], [1.45, 4.72, 25.62], [2.85, 5.85, 26.93], [0.02, 7.1, 27.14], [1.53, 3.53, 28.46], [4.38, 2.25, 28.48], [2.97, 1.22, 29.92], [2.9, 21.31, 29.63], [0.11, 6.02, 30.16], [1.6, 4.71, 31.16], [4.52, 3.59, 31.21], [2.8, 7.34, 6.92], [-0.11, 8.42, 6.9], [4.39, 9.61, 8.21], [1.43, 10.61, 8.4], [-1.43, 11.88, 8.11], [-0.06, 12.97, 9.55], [2.89, 14.2, 9.66], [-1.44, 10.68, 11.14], [1.41, 9.38, 11.25], [-0.01, 8.29, 12.56], [2.9, 7.14, 12.58], [2.91, 13.12, 12.6], [-1.51, 12.01, 13.92], [1.47, 10.74, 14.0], [0.01, 7.17, 15.5], [2.86, 8.44, 15.58], [1.45, 9.55, 16.9], [4.36, 10.7, 16.92], [1.45, 11.85, 16.94], [2.86, 12.96, 18.26], [0.01, 14.24, 18.34], [1.47, 10.67, 19.84], [4.32, 9.39, 19.92], [2.91, 8.29, 21.24], [-0.02, 7.14, 21.26], [-0.01, 13.12, 21.28], [1.4, 12.01, 22.59], [-1.45, 10.74, 22.68], [2.93, 7.17, 24.18], [-0.06, 8.44, 24.26], [4.37, 9.55, 25.58], [1.44, 10.7, 25.6], [-1.47, 11.85, 25.62], [-0.05, 12.94, 26.95], [2.94, 14.28, 27.07], [4.37, 10.62, 28.53], [1.46, 9.34, 28.75], [0.13, 8.28, 30.2], [3.02, 7.19, 30.42], [2.88, 13.23, 29.99], [-1.58, 12.02, 31.25], [1.23, 10.98, 31.31], [-0.11, 14.48, 6.92], [2.81, 15.55, 6.9], [1.48, 16.75, 8.21], [-1.49, 17.75, 8.4], [1.49, 19.02, 8.11], [2.85, 20.11, 9.55], [-0.03, 21.34, 9.66], [1.48, 17.82, 11.14], [-1.51, 16.52, 11.25], [2.91, 15.42, 12.56], [-0.02, 14.27, 12.58], [-0.01, 20.26, 12.6], [1.4, 19.15, 13.92], [-1.45, 17.87, 14.0], [2.93, 14.3, 15.5], [-0.06, 15.58, 15.58], [-1.47, 16.69, 16.9], [1.44, 17.84, 16.92], [-1.47, 18.99, 16.94], [-0.06, 20.1, 18.26], [-2.91, 21.37, 18.34], [-1.45, 17.81, 19.84], [1.4, 16.53, 19.92], [-0.01, 15.42, 21.24], [2.9, 14.27, 21.26], [2.91, 20.26, 21.28], [-1.51, 19.15, 22.59], [1.47, 17.87, 22.68], [0.01, 14.3, 24.18], [2.86, 15.58, 24.26], [1.45, 16.69, 25.58], [-1.48, 17.84, 25.6], [1.45, 18.99, 25.62], [2.88, 20.07, 26.9], [0.02, 21.39, 26.97], [1.4, 17.81, 28.54], [-1.58, 16.59, 28.7], [2.89, 15.49, 30.15], [-0.07, 14.25, 29.81], [-0.05, 20.36, 29.82], [1.3, 19.32, 31.22], [-1.55, 18.1, 31.38], [2.81, 1.08, 49.06], [-0.11, 19.43, 49.1], [-0.11, 1.08, 46.11], [2.81, 1.08, 46.09], [2.81, 1.08, 43.08], [-0.11, 1.08, 43.08], [-0.11, 1.08, 40.05], [2.81, 1.08, 40.05], [2.82, 1.1, 37.05], [-0.1, 1.06, 37.04], [-0.08, 0.96, 34.14], [2.83, 1.16, 34.04], [2.81, 7.2, 49.06], [2.81, 4.14, 49.1], [-0.11, 7.2, 46.11], [2.81, 7.2, 46.09], [2.81, 7.2, 43.08], [-0.11, 7.2, 43.08], [-0.11, 7.2, 40.05], [2.81, 7.2, 40.05], [2.85, 7.22, 36.95], [-0.07, 7.19, 36.88], [0.01, 7.17, 33.61], [2.94, 7.36, 33.74], [-0.11, 4.14, 49.06], [-0.11, 1.08, 49.1], [2.81, 4.14, 46.11], [-0.11, 4.14, 46.09], [-0.11, 4.14, 43.08], [2.81, 4.14, 43.08], [2.81, 4.14, 40.05], [-0.11, 4.14, 40.05], [-0.2, 4.17, 37.04], [2.72, 4.18, 37.06], [2.51, 4.19, 34.14], [-0.42, 4.03, 34.07], [2.81, 13.31, 49.06], [2.81, 10.26, 49.1], [-0.11, 13.32, 46.11], [2.81, 13.31, 46.09], [2.81, 13.31, 43.08], [-0.11, 13.31, 43.08], [-0.11, 13.31, 40.05], [2.81, 13.31, 40.05], [2.74, 13.31, 37.08], [-0.19, 13.32, 37.03], [-0.33, 13.33, 34.04], [2.57, 13.31, 34.16], [-0.11, 10.25, 49.06], [-0.11, 7.2, 49.1], [2.81, 10.26, 46.11], [-0.11, 10.26, 46.09], [-0.11, 10.25, 43.08], [2.81, 10.25, 43.08], [2.81, 10.25, 40.05], [-0.11, 10.25, 40.05], [-0.02, 10.23, 37.03], [2.89, 10.24, 37.06], [3.09, 10.34, 34.18], [0.15, 10.24, 34.0], [2.81, 19.43, 49.06], [2.81, 16.37, 49.1], [-0.11, 19.43, 46.11], [2.81, 19.43, 46.09], [2.81, 19.43, 43.08], [-0.11, 19.43, 43.08], [-0.11, 19.43, 40.05], [2.81, 19.43, 40.05], [2.9, 19.39, 37.06], [-0.02, 19.43, 37.06], [0.17, 19.56, 34.11], [3.1, 19.3, 34.11], [-0.11, 16.37, 49.06], [-0.11, 13.31, 49.1], [2.81, 16.37, 46.11], [-0.11, 16.37, 46.09], [-0.11, 16.37, 43.08], [2.81, 16.37, 43.08], [2.81, 16.37, 40.05], [-0.11, 16.37, 40.05], [-0.16, 16.37, 36.99], [2.75, 16.35, 37.01], [2.63, 16.22, 34.04], [-0.28, 16.38, 33.79]], "relaxed_positions_A": [[5.72, 0.2, 6.92], [2.81, 1.28, 6.9], [1.48, 2.48, 8.21], [4.35, 3.48, 8.4], [1.49, 4.75, 8.11], [2.85, 5.84, 9.55], [-0.03, 7.07, 9.66], [1.48, 3.55, 11.14], [4.33, 2.25, 11.25], [2.91, 1.15, 12.56], [5.82, 0.0, 12.58], [-0.01, 5.98, 12.6], [1.4, 4.88, 13.92], [4.39, 3.6, 14.0], [2.93, 0.03, 15.5], [-0.06, 1.31, 15.58], [4.37, 2.42, 16.9], [1.44, 3.57, 16.92], [4.37, 4.72, 16.94], [-0.06, 5.83, 18.26], [2.93, 7.1, 18.34], [4.39, 3.54, 19.84], [1.4, 2.26, 19.92], [-0.01, 1.15, 21.24], [2.9, 0.0, 21.26], [2.91, 5.98, 21.28], [4.32, 4.88, 22.59], [1.47, 3.6, 22.68], [0.01, 0.03, 24.18], [2.86, 1.31, 24.26], [1.45, 2.42, 25.58], [4.36, 3.57, 25.6], [1.45, 4.72, 25.62], [2.87, 5.86, 26.93], [0.03, 7.1, 27.11], [1.52, 3.54, 28.46], [4.36, 2.26, 28.5], [2.94, 1.19, 29.92], [2.88, 21.33, 29.65], [0.09, 5.99, 30.12], [1.6, 4.72, 31.18], [4.49, 3.59, 31.21], [2.8, 7.34, 6.92], [-0.11, 8.42, 6.9], [4.39, 9.61, 8.21], [1.43, 10.61, 8.4], [-1.43, 11.88, 8.11], [-0.06, 12.97, 9.55], [2.89, 14.2, 9.66], [-1.44, 10.68, 11.14], [1.41, 9.38, 11.25], [-0.01, 8.29, 12.56], [2.9, 7.14, 12.58], [2.91, 13.12, 12.6], [-1.51, 12.01, 13.92], [1.47, 10.74, 14.0], [0.01, 7.17, 15.5], [2.86, 8.44, 15.58], [1.45, 9.55, 16.9], [4.36, 10.7, 16.92], [1.45, 11.85, 16.94], [2.86, 12.96, 18.26], [0.01, 14.24, 18.34], [1.47, 10.67, 19.84], [4.32, 9.39, 19.92], [2.91, 8.29, 21.24], [-0.02, 7.14, 21.26], [-0.01, 13.12, 21.28], [1.4, 12.01, 22.59], [-1.45, 10.74, 22.68], [2.93, 7.17, 24.18], [-0.06, 8.44, 24.26], [4.37, 9.55, 25.58], [1.44, 10.7, 25.6], [-1.47, 11.85, 25.62], [-0.04, 12.95, 26.95], [2.93, 14.27, 27.05], [4.35, 10.64, 28.52], [1.41, 9.37, 28.74], [0.08, 8.25, 30.18], [2.98, 7.13, 30.21], [2.86, 13.22, 30.0], [-1.59, 12.03, 31.26], [1.2, 10.95, 31.3], [-0.11, 14.48, 6.92], [2.81, 15.55, 6.9], [1.48, 16.75, 8.21], [-1.49, 17.75, 8.4], [1.49, 19.02, 8.11], [2.85, 20.11, 9.55], [-0.03, 21.34, 9.66], [1.48, 17.82, 11.14], [-1.51, 16.52, 11.25], [2.91, 15.42, 12.56], [-0.02, 14.27, 12.58], [-0.01, 20.26, 12.6], [1.4, 19.15, 13.92], [-1.45, 17.87, 14.0], [2.93, 14.3, 15.5], [-0.06, 15.58, 15.58], [-1.47, 16.69, 16.9], [1.44, 17.84, 16.92], [-1.47, 18.99, 16.94], [-0.06, 20.1, 18.26], [-2.91, 21.37, 18.34], [-1.45, 17.81, 19.84], [1.4, 16.53, 19.92], [-0.01, 15.42, 21.24], [2.9, 14.27, 21.26], [2.91, 20.26, 21.28], [-1.51, 19.15, 22.59], [1.47, 17.87, 22.68], [0.01, 14.3, 24.18], [2.86, 15.58, 24.26], [1.45, 16.69, 25.58], [-1.48, 17.84, 25.6], [1.45, 18.99, 25.62], [2.89, 20.07, 26.9], [0.02, 21.4, 26.96], [1.41, 17.82, 28.52], [-1.59, 16.58, 28.71], [2.86, 15.48, 30.14], [-0.08, 14.25, 29.82], [-0.05, 20.34, 29.81], [1.29, 19.3, 31.21], [-1.55, 18.09, 31.35], [2.81, 1.08, 49.06], [-0.1, 19.43, 49.11], [-0.1, 1.08, 46.11], [2.82, 1.08, 46.1], [2.81, 1.08, 43.09], [-0.11, 1.08, 43.09], [-0.11, 1.08, 40.06], [2.81, 1.08, 40.06], [2.82, 1.1, 37.06], [-0.1, 1.06, 37.07], [-0.08, 0.99, 34.15], [2.83, 1.17, 34.07], [2.81, 7.2, 49.06], [2.81, 4.14, 49.11], [-0.1, 7.2, 46.11], [2.82, 7.2, 46.1], [2.81, 7.2, 43.09], [-0.11, 7.2, 43.09], [-0.11, 7.2, 40.06], [2.81, 7.2, 40.06], [2.84, 7.22, 36.94], [-0.07, 7.19, 36.93], [0.01, 7.16, 33.55], [2.94, 7.35, 33.78], [-0.1, 4.14, 49.06], [-0.1, 1.08, 49.11], [2.81, 4.14, 46.11], [-0.1, 4.14, 46.1], [-0.11, 4.14, 43.09], [2.81, 4.14, 43.09], [2.81, 4.14, 40.06], [-0.11, 4.14, 40.06], [-0.2, 4.17, 37.05], [2.72, 4.18, 37.08], [2.52, 4.21, 34.15], [-0.41, 4.03, 34.09], [2.81, 13.31, 49.06], [2.81, 10.26, 49.11], [-0.1, 13.32, 46.11], [2.82, 13.31, 46.1], [2.81, 13.31, 43.09], [-0.11, 13.31, 43.09], [-0.11, 13.31, 40.06], [2.81, 13.31, 40.06], [2.74, 13.31, 37.08], [-0.18, 13.31, 37.05], [-0.32, 13.32, 34.04], [2.58, 13.31, 34.19], [-0.1, 10.26, 49.06], [-0.1, 7.2, 49.11], [2.81, 10.26, 46.11], [-0.1, 10.26, 46.1], [-0.11, 10.25, 43.09], [2.81, 10.25, 43.09], [2.81, 10.25, 40.06], [-0.11, 10.25, 40.06], [-0.02, 10.22, 37.03], [2.9, 10.25, 37.08], [3.1, 10.32, 34.17], [0.17, 10.24, 34.03], [2.81, 19.43, 49.06], [2.81, 16.37, 49.11], [-0.1, 19.43, 46.11], [2.82, 19.43, 46.1], [2.81, 19.43, 43.09], [-0.11, 19.43, 43.09], [-0.11, 19.43, 40.06], [2.81, 19.43, 40.06], [2.89, 19.39, 37.07], [-0.02, 19.43, 37.08], [0.16, 19.56, 34.1], [3.1, 19.31, 34.12], [-0.1, 16.37, 49.06], [-0.1, 13.31, 49.11], [2.81, 16.37, 46.11], [-0.1, 16.37, 46.1], [-0.11, 16.37, 43.09], [2.81, 16.37, 43.09], [2.81, 16.37, 40.06], [-0.11, 16.37, 40.06], [-0.16, 16.37, 36.99], [2.76, 16.36, 37.03], [2.63, 16.23, 34.03], [-0.28, 16.38, 33.8]], "largest_force_eV_per_A": 0.075}, "run_times": ["structure search with the learned potential PET-MAD and D3 (210 atoms): 185 s on 16 vCPUs (Intel Xeon).", "r²SCAN+rVV10 potentials and edges of a bulk crystal in our DFT code, 2 runs (2 to 14 atoms): 4 to 8 s each on 16 vCPUs (AMD EPYC).", "HSE06 band edges of a bulk crystal in our DFT code, 2 runs (2 to 14 atoms): 4 to 17 s each on 16 vCPUs (AMD EPYC).", "r²SCAN+rVV10 relaxation of a slab in our DFT code (210 atoms): 305 s on 60 vCPUs (Intel Xeon).", "r²SCAN+rVV10 single point of a slab in our DFT code (210 atoms): 183 s on 60 vCPUs (Intel Xeon).", "r²SCAN+rVV10 relaxation of a slab in our DFT code, 2 runs (84 to 126 atoms): 96 to 470 s each on 16 vCPUs (Intel Xeon).", "r²SCAN+rVV10 single point of a slab in our DFT code, 2 runs (84 to 126 atoms): 69 to 142 s each on 16 vCPUs (Intel Xeon)."]}